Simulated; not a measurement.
{"property": "local vibrational modes of a defect", "host": "zinc-blende ZnTe", "formula": "ZnTe", "defect": "N on a site of Te paired with a vacancy of Zn", "symbol": "N_Te–v_Zn", "charge": "-1", "method": "Plane-wave PAW DFT in VASP 6.6.1, in the meta-GGA r²SCAN, was to relax the defect in a supercell, of 64 sites with a 2×2×2 k-mesh, and find its modes by finite displacements. The form and spin that it starts from were the lowest at this charge in HSE06, in a search of many sites, shapes and spins in our DFT code, on an earlier build, in which this charge is stable for some Fermi levels. That leaves out states whose carrier spreads into the host's bands. Such a search misses a lower form in about 4% of cases.", "no_result_in_r²SCAN_in_that_cell": "Its highest filled level and its lowest empty one nearly coincide. So it has no wavenumbers here, which doesn't show that the real defect lacks local modes.", "run_times": ["r²SCAN relaxation, force constants and local modes, in VASP, with no result: 1,988 s on 32 vCPUs (Intel Xeon)."]}